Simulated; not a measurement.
{"formula": "BiPd6O8", "space_group": "Fm-3m", "property": "orbital make-up of the electronic states", "method": {"name": "r²SCAN, with Löwdin's projections of the states", "program": "our DFT code", "known_error": "In our tests on 61 crystals, our DFT code and VASP agreed within 0.05 eV on a centre and 1 point on a share nine times in ten, but another choice of orbitals often changes a share by 10 to 60% of itself, and typically moves a centre by 0.1 eV, or by 0.3 for an early metal's d and 0.7 for a metal's p."}, "notes": ["Our DFT code projects the states on free atoms' orbitals, made orthogonal by Löwdin's method, and our own script averages over energy, so counts and shares are approximate.", "A shell's centre is the mean energy of the middle 80% of its filled states, over all its element's atoms, and its marks are the means around their 10% and 90% points. Its count includes its share of the bonds, so a formally empty shell has one too.", "What a shell has below the lowest energy that is counted, as in the 2s bands of N, O and F, is left out, so its count can be short.", "Energies are from the Fermi level, and states are counted down to −12 eV, or −17 for Bi 6s. A shell may have gaps between its marks, so its centre is a mean and needn't be a level. Weight in a distant band can pull a mark far out, and the centre too.", "Densities of states are of both spins, and are converged to about 5%, except beside narrow peaks and in dips. Those at the Fermi level are averaged over about 0.1 eV, so beside a steep edge they take in its tail.", "The rest of the states lies in shells that aren't named, such as most elements' outer s, or in no orbital, as between the atoms. Most metals' empty p shells aren't projected on, so their neighbours' counts and shares take in part of that weight.", "These states are calculated without spin–orbit coupling, which would split Bi 6p."], "values": {"filled_shells": {"Bi 6s": {"electrons_per_atom": 1.7, "centre_eV": -9.36, "lower_mark_eV": -11.3, "upper_mark_eV": -2.4}, "Bi 6p": {"electrons_per_atom": 1.2, "centre_eV": -5.49, "lower_mark_eV": -7.7, "upper_mark_eV": -1.6}, "Pd 4d": {"electrons_per_atom": 8.5, "centre_eV": -2.84, "lower_mark_eV": -6.7, "upper_mark_eV": -1.3}, "O 2p": {"electrons_per_atom": 4.9, "centre_eV": -5.2, "lower_mark_eV": -7.4, "upper_mark_eV": -1.7}}, "states_at_the_fermi_level_per_eV_per_atom": 0.33, "mean_states_per_eV_per_atom_in_ranges_from_the_fermi_level": {"−1.5 to 0 eV": 0.53, "−0.3 to 0 eV": 0.22, "0 to 0.3 eV": 0.22, "0 to 1.5 eV": 0.32}, "shares_at_the_fermi_level_percent": {"O 2p": 54, "Pd 4d": 32, "Bi 6s": 9, "the rest": 4}, "states_at_the_fermi_level_per_eV_per_atom_of_its_element": {"Bi 6s": 0.46, "Bi 6p": 0.008, "Pd 4d": 0.27, "O 2p": 0.34}}, "structure": {"cell": {"a": 9.642}, "sites": [["Bi", "4a", 0, 0, 0], ["Pd", "24d", 0, 0.25, 0.25], ["O", "32f", 0.1429, 0.1429, 0.1429]], "relaxed_in": "r²SCAN", "starting_structure": "a guess, made by putting other elements into another crystal's structure, and relaxing or resizing it with learned potentials"}, "ground_state": {"method": "r²SCAN", "program": "our DFT code", "energy_above_hull_meV_per_atom": 0, "magnetic_order": "none"}, "notes_on_the_results": {"notes": ["Within 1.5 eV of the Fermi level the density of states, per eV and atom and averaged over about 0.1 eV, is highest (1.66) at the lower end of that range. Unaveraged, it is under 0.002, as in a gap or a very light band, from about −0.57 to −0.27 eV.", "The remaining notes are on the crystal's structure and ground state.", "The ground state's Fermi level lies about 0.2 eV above a gap of about 0.3 eV, with 1 electron between them for every 15 atoms."]}, "run_times": {"this_property": ["Our DFT code, r²SCAN single point with density of states (15 atoms, 7×7×7 k-mesh, 12×12×12 k-mesh for the density of states): 13 s on 16 vCPUs (AMD EPYC)."]}}